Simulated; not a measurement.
{"material": "I-42d CuInS₂(103) on I-42d AgAlS₂(103)", "family": "junctions of semiconductors and insulators", "design": {"substrate": "AgAlS2", "film": "CuInS2", "fit": 1}, "method": "One abrupt interface between two stoichiometric slabs in vacuum, at 0 K, with the film strained to the substrate. Indices are on the axes of each space group's standard setting. Each crystal was relaxed beforehand in r²SCAN+rVV10 in VASP. The learned potential PET-MAD ranked its faces and endings, and with D3 chose the arrangement, and but for magnetic metals and some other magnets set the film's thinning and inner displacements and each slab's far face, which DFT holds as they are. r²SCAN+rVV10 in our DFT code (PAW, 480 eV, dipole correction) relaxed up to 6 Å on each side of the interface, and the same atoms of each slab alone, for up to three pairs of endings. The values are those of the pair with the highest work of separation less the cost of its two cuts, which is the potential's less what the bare slabs gain in DFT. Band edges are those of the unstrained bulk crystals in HSE06, plus any spin–orbit shift from r²SCAN in VASP, lined up by the atoms' potentials in each slab's middle, and followed to the interface along any field there.", "check_against_measurements": {"summary": "The valence offsets were compared with published measurements on 103 pairs, whatever face was measured, and the conduction offsets on 40, many of them derived from measured gaps. They were 0.91 and 0.93 eV off (root mean square). Half of the valence offsets were within 0.38 eV, but 19 missed by over 1 eV, and the worst by 3.9 eV. Sorted afterwards, those with a face that is said to be made neutral by a partly filled plane, or with a warning of a field, did no better than predicting no change, and those with a gap of over 6 eV were about 1.2 eV off. The work and the dipole are unchecked. About a fifth of the library was added after this comparison: most of its magnets, ordered alloys and semimetals, every crystal of over 24 atoms, and those with Pr, Nd or a noble gas.", "properties": {"valence offset": {"bar": "missed, with a mean error in a change of 0.92 eV, against a bar of 0.35 and 1.76 for predicting no change", "least_change_taken_as_resolved": "0.95 eV"}, "conduction offset": {"bar": "missed, with a mean error in a change of 0.70 eV, against a bar of 0.35 and 1.42 for predicting no change", "least_change_taken_as_resolved": "0.95 eV"}}}, "known_limit": "Our DFT code often warns that a k-mesh, which is shifted off Γ, lacks the crystal's symmetry. For 107 bulk crystals with that warning, the HSE06 gaps were within 0.1 eV of VASP's. Its effect on the slabs is untested.", "warnings": ["Nothing tests how far the two crystals would react in time, or whether this interface could be grown. Other faces, endings or oxygen contents can give very different values."], "substrate": {"formula": "AgAlS2", "space_group": "I-42d", "lattice_lengths_A": [5.707, 5.707, 10.278], "face": "(103)", "cells_in_the_ending": 1, "outer_planes_before_relaxing": "S, Al at 0.5 Å, S at 0.9 Å, Al at 1.2 Å", "on_the_relaxed_bare_face": "each element's outermost atom lies at a depth of 0.0 Å for S, 1.2 Å for Al and 2.1 Å for Ag", "hse06_gap_eV": 3.19, "r2scan_rvv10_gap_without_spin_orbit_coupling_eV": 2.51, "spin_orbit_coupling_included": true, "bare_ionisation_energy_eV": 7.59, "bare_electron_affinity_eV": 4.4}, "film": {"formula": "CuInS2", "space_group": "I-42d", "lattice_lengths_A": [5.497, 5.497, 11.102], "face": "(103)", "cells_in_the_ending": 1, "outer_planes_before_relaxing": "Cu, S at 0.4 Å, Cu at 0.8 Å, InS at 1.4 Å", "on_the_relaxed_bare_face": "each element's outermost atom lies at a depth of 0.0 Å for S, 0.8 Å for Cu and 1.7 Å for In", "note": "The lattice lengths are the unstrained crystal's, and the bare levels the strained film's.", "hse06_gap_eV": 1.19, "r2scan_rvv10_gap_without_spin_orbit_coupling_eV": 0.36, "spin_orbit_coupling_included": true, "bare_ionisation_energy_eV": 5.96, "bare_electron_affinity_eV": 4.77}, "fit": "1 cell of CuInS₂(103) on 1 of AgAlS₂(103), with [010] along [010], in 57.0 Å² and 120 atoms; the film is strained by +3.8% and +0.4% in the plane and −2.3% along its normal", "values": {"valence_offset_eV": 0.89, "conduction_offset_eV": -1.12, "work_of_separation_J_per_m2": 1.71, "shortest_distance_across_A": 2.27, "interface_dipole_eV": -0.75, "alignment": "straddling (type I), with the lower conduction edge in CuInS₂ and the higher valence edge in CuInS₂"}, "standard_errors": {}, "definitions": {"valence_offset_eV": "The film's valence edge less the substrate's.", "conduction_offset_eV": "The film's conduction edge less the substrate's.", "work_of_separation_J_per_m2": "The energy to part the interface into two relaxed slabs, with the film still strained.", "shortest_distance_across_A": "The shortest distance between an atom of the substrate and one of the film.", "interface_dipole_eV": "How far joining raises the film's levels against the substrate's, from where a common vacuum level puts them."}, "search": ["the learned potential PET-MAD, with D3's dispersion, relaxed 128 placings of 4 pairs of endings, and has a work of separation of 1.71 J/m² for this one", "AgAlS₂ ends, before relaxing and in one cell of its face, in S, Al at 0.5 Å, S at 0.9 Å, Al at 1.2 Å", "CuInS₂ ends, before relaxing and in one cell of its face, in Cu, S at 0.4 Å, Cu at 0.8 Å, InS at 1.4 Å"], "other_endings": ["in the same DFT with CuInS₂ ending in InS, S at 0.7 Å, InS at 1.2 Å, Cu at 1.8 Å, which ranks 0.07 J/m² behind: valence offset +0.86 eV, conduction offset −1.15 eV, dipole −0.54 eV and work of separation 1.65 J/m², with a bare ionisation energy of 6.20 eV for CuInS₂ and S–Al nearest across (its joined cell's furthest atom, of S, moved 0.24 Å)", "in the same DFT with AgAlS₂ ending in Ag, S at 0.4 Å, AgS at 0.9 Å, Al at 1.5 Å and CuInS₂ ending in InS, S at 0.7 Å, InS at 1.2 Å, Cu at 1.8 Å, which ranks 0.09 J/m² behind: valence offset +0.84 eV, conduction offset −1.16 eV, dipole −0.03 eV and work of separation 1.63 J/m², with a bare ionisation energy of 7.07 eV for AgAlS₂, a bare ionisation energy of 6.20 eV for CuInS₂ and S–Al nearest across (its joined cell's furthest atom, of S, moved 0.34 Å)"], "bonding": "shortest distance across 2.27 Å (S–Al, the film's atom first); contacts within 1.17 times their covalent radii and 0.7 Å of both atoms' shortest: S–Al 3.5 per nm² at 2.27–2.28 Å, Cu–S 5.3 per nm² at 2.34–2.38 Å, In–S 1.8 per nm² at 2.48 Å", "structure": {"cell_A": [[5.708, 0.0, 0.0], [-2.854, 9.985, 0.0], [0.0, 0.0, 57.6]], "symbols": "Ag S Ag S Al S Al S Ag S Ag S Al S Al S Ag S Ag S Al S Al S Ag S Ag S Al S Al S Ag S Ag S Al S Al S Ag S Ag S Al S Al S Ag S Ag S Al S Al S S In S In S Cu S Cu S In S In S Cu S Cu S In S In S Cu S Cu S In S In S Cu S Cu S In S In S Cu S Cu S In S In S Cu S Cu S In S In S Cu S Cu S In S In S Cu S Cu", "substrate_atoms": 56, "positions_from_the_learned_potential_A": [[3.0, 3.99, 7.43], [4.8, 2.63, 6.77], [3.39, 0.79, 7.74], [1.42, 8.48, 7.2], [0.47, 7.1, 8.49], [1.15, 4.98, 8.55], [-0.05, 3.0, 8.74], [1.4, 1.32, 9.3], [2.61, 9.2, 9.3], [-1.19, 7.44, 9.93], [2.96, 5.45, 10.35], [4.31, 3.33, 10.56], [2.82, 1.69, 11.01], [1.21, 9.81, 11.39], [0.0, 7.96, 11.78], [1.43, 6.27, 12.26], [-0.0, 4.16, 12.5], [1.68, 2.28, 12.87], [-0.0, 0.4, 13.24], [-1.43, 8.28, 13.47], [2.85, 6.61, 13.97], [4.03, 4.73, 14.34], [2.85, 2.84, 14.71], [4.28, 1.17, 15.2], [-0.0, 9.06, 15.44], [1.68, 7.17, 15.81], [-0.0, 5.29, 16.17], [1.43, 3.19, 16.41], [0.0, 1.52, 16.91], [-1.68, 9.62, 17.28], [2.85, 7.74, 17.64], [-1.43, 6.07, 18.14], [2.85, 3.97, 18.38], [4.53, 2.08, 18.74], [2.85, 0.2, 19.11], [1.43, 8.08, 19.35], [0.0, 6.41, 19.85], [1.18, 4.53, 20.21], [-0.0, 2.64, 20.58], [1.43, 0.98, 21.08], [2.85, 8.86, 21.31], [-1.16, 7.0, 21.69], [2.91, 5.08, 21.97], [4.29, 2.98, 22.3], [2.85, 1.33, 22.79], [1.17, 9.43, 23.15], [0.02, 7.54, 23.54], [1.5, 5.88, 23.93], [-0.01, 3.85, 24.22], [1.66, 1.95, 24.6], [-2.75, 9.94, 24.91], [-1.35, 7.86, 25.32], [2.86, 6.17, 25.7], [4.13, 4.33, 26.15], [2.89, 2.44, 26.42], [4.1, 0.54, 26.75], [1.7, 7.19, 50.83], [0.52, 8.96, 49.94], [4.46, 1.2, 50.04], [3.27, 2.99, 48.94], [-1.46, 5.18, 49.2], [2.79, 7.06, 48.88], [-1.48, 8.9, 48.43], [-0.0, 0.79, 48.12], [1.33, 2.63, 47.52], [0.07, 4.82, 47.31], [1.64, 6.67, 46.87], [0.04, 8.56, 46.48], [4.33, 0.61, 46.24], [2.92, 2.43, 45.82], [4.19, 4.31, 45.39], [2.94, 6.23, 45.02], [-1.38, 8.03, 44.55], [0.08, 0.1, 44.28], [1.63, 2.02, 43.89], [0.08, 3.94, 43.5], [1.47, 6.0, 43.24], [0.09, 7.8, 42.76], [1.34, 9.72, 42.39], [2.94, 1.65, 42.02], [4.33, 3.45, 41.55], [2.93, 5.51, 41.28], [-1.22, 7.43, 40.89], [2.93, 9.35, 40.51], [1.47, 1.42, 40.24], [0.09, 3.22, 39.76], [1.34, 5.14, 39.39], [0.09, 7.06, 39.02], [1.48, 8.86, 38.55], [2.93, 0.93, 38.28], [4.48, 2.85, 37.89], [2.93, 4.77, 37.51], [-1.38, 6.82, 37.24], [2.94, 8.62, 36.76], [1.34, 0.56, 36.4], [0.09, 2.48, 36.02], [1.48, 4.27, 35.55], [0.08, 6.33, 35.28], [1.63, 8.25, 34.89], [2.93, 0.19, 34.51], [4.33, 2.24, 34.24], [2.94, 4.04, 33.76], [-1.52, 5.96, 33.4], [2.94, 7.88, 33.02], [-1.38, 9.68, 32.55], [0.08, 1.75, 32.29], [1.64, 3.65, 31.88], [0.09, 5.57, 31.53], [1.47, 7.62, 31.24], [0.08, 9.43, 30.76], [4.19, 1.36, 30.43], [2.92, 3.25, 29.98], [-1.35, 5.03, 29.58], [2.94, 7.06, 29.32], [-1.26, 9.0, 28.92], [0.05, 0.95, 28.54], [1.49, 2.95, 28.15], [0.1, 4.79, 27.77], [1.41, 6.67, 27.38], [0.04, 8.55, 27.06]], "relaxed_positions_A": [[3.0, 3.99, 7.43], [4.8, 2.63, 6.77], [3.39, 0.79, 7.74], [1.42, 8.48, 7.2], [0.47, 7.1, 8.49], [1.15, 4.98, 8.55], [-0.05, 3.0, 8.74], [1.4, 1.32, 9.3], [2.61, 9.2, 9.3], [-1.19, 7.44, 9.93], [2.96, 5.45, 10.35], [4.31, 3.33, 10.56], [2.82, 1.69, 11.01], [1.21, 9.81, 11.39], [0.0, 7.96, 11.78], [1.43, 6.27, 12.26], [0.0, 4.16, 12.5], [1.68, 2.28, 12.87], [0.0, 0.4, 13.24], [-1.43, 8.28, 13.47], [2.85, 6.61, 13.97], [4.03, 4.73, 14.34], [2.85, 2.84, 14.71], [4.28, 1.17, 15.2], [0.0, 9.06, 15.44], [1.68, 7.17, 15.81], [0.0, 5.29, 16.17], [1.43, 3.19, 16.41], [0.0, 1.52, 16.91], [-1.68, 9.62, 17.28], [2.85, 7.74, 17.64], [-1.43, 6.07, 18.14], [2.85, 3.97, 18.38], [4.53, 2.08, 18.74], [2.85, 0.2, 19.11], [1.43, 8.08, 19.35], [0.0, 6.41, 19.85], [1.18, 4.53, 20.21], [0.0, 2.64, 20.58], [1.43, 0.98, 21.08], [2.85, 8.86, 21.32], [-1.16, 7.0, 21.69], [2.92, 5.08, 21.97], [4.29, 2.98, 22.29], [2.84, 1.33, 22.79], [1.17, 9.43, 23.14], [0.02, 7.54, 23.54], [1.5, 5.88, 23.93], [-0.01, 3.87, 24.23], [1.65, 1.95, 24.6], [-2.75, 9.95, 24.9], [-1.36, 7.87, 25.32], [2.85, 6.18, 25.71], [4.12, 4.33, 26.16], [2.89, 2.44, 26.43], [4.11, 0.55, 26.75], [1.7, 7.19, 50.85], [0.52, 8.96, 49.96], [4.46, 1.2, 50.06], [3.27, 2.99, 48.96], [-1.46, 5.19, 49.22], [2.79, 7.07, 48.9], [-1.48, 8.9, 48.45], [-0.0, 0.79, 48.14], [1.33, 2.63, 47.54], [0.07, 4.82, 47.34], [1.64, 6.68, 46.89], [0.04, 8.56, 46.5], [4.33, 0.61, 46.26], [2.92, 2.43, 45.84], [4.19, 4.32, 45.41], [2.94, 6.23, 45.04], [-1.38, 8.03, 44.57], [0.08, 0.1, 44.3], [1.63, 2.02, 43.91], [0.08, 3.94, 43.53], [1.47, 6.0, 43.26], [0.09, 7.8, 42.78], [1.34, 9.72, 42.41], [2.94, 1.65, 42.04], [4.33, 3.45, 41.57], [2.93, 5.51, 41.3], [-1.22, 7.43, 40.91], [2.93, 9.35, 40.53], [1.47, 1.42, 40.26], [0.09, 3.22, 39.78], [1.34, 5.14, 39.42], [0.09, 7.06, 39.04], [1.48, 8.86, 38.57], [2.93, 0.93, 38.3], [4.48, 2.85, 37.91], [2.93, 4.77, 37.53], [-1.38, 6.82, 37.26], [2.94, 8.63, 36.78], [1.34, 0.56, 36.42], [0.09, 2.48, 36.04], [1.48, 4.28, 35.57], [0.08, 6.33, 35.3], [1.63, 8.25, 34.92], [2.93, 0.19, 34.53], [4.33, 2.24, 34.26], [2.94, 4.05, 33.78], [-1.52, 5.96, 33.42], [2.94, 7.88, 33.04], [-1.38, 9.68, 32.57], [0.08, 1.75, 32.31], [1.65, 3.65, 31.89], [0.09, 5.56, 31.55], [1.47, 7.62, 31.26], [0.08, 9.42, 30.78], [4.19, 1.35, 30.45], [2.93, 3.24, 29.99], [-1.34, 5.03, 29.59], [2.95, 7.06, 29.33], [-1.25, 9.0, 28.93], [0.05, 0.94, 28.56], [1.49, 2.95, 28.16], [0.1, 4.78, 27.78], [1.41, 6.67, 27.4], [0.05, 8.54, 27.07]], "largest_force_eV_per_A": 0.02}, "run_times": ["structure search with the learned potential PET-MAD and D3 (120 atoms): 521 s on 16 vCPUs (AMD EPYC).", "r²SCAN+rVV10 potentials and edges of a bulk crystal in our DFT code, 2 runs (8 atoms): 5 s each on 16 vCPUs (AMD EPYC).", "HSE06 band edges of a bulk crystal in our DFT code, 2 runs (8 atoms): 9 s each on 16 vCPUs (AMD EPYC).", "r²SCAN+rVV10 relaxation of a slab in our DFT code, 7 runs (56 to 120 atoms): 49 to 366 s each on 16 vCPUs (AMD EPYC, Intel Xeon).", "r²SCAN+rVV10 single point of a slab in our DFT code, 7 runs (56 to 120 atoms): 22 to 85 s each on 16 vCPUs (AMD EPYC)."]}